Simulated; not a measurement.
{"material": "Pnma Sb₂Se₃(101) on P4/nmm LaOCl(001)", "family": "junctions of semiconductors and insulators", "design": {"substrate": "LaOCl", "film": "Sb2Se3", "fit": 1}, "method": "One abrupt interface between two stoichiometric slabs in vacuum, at 0 K, with the film strained to the substrate. Each crystal was relaxed beforehand in r²SCAN+rVV10 in VASP. The learned potential PET-MAD ranked its faces and endings, and with D3 chose the arrangement, and but for a ferromagnet set the film's thinning and inner displacements and each slab's far face, which DFT holds as they are. r²SCAN+rVV10 in our DFT code (PAW, 480 eV, dipole correction) relaxed up to 6 Å on each side of the interface, and the same atoms of each slab alone, for up to three pairs of endings. The values are those of the pair with the highest work of separation less what its two cuts cost in the potential. Band edges are those of the unstrained bulk crystals in HSE06, plus any spin–orbit shift from r²SCAN in VASP, lined up by the atoms' potentials in each slab's middle, and followed to the interface along any field there.", "check_against_measurements": {"summary": "The valence offsets were compared with published measurements on 103 pairs, whatever face was measured, and the conduction offsets on 40, many of them derived from measured gaps. They were 0.91 and 0.93 eV off (root mean square). Half of the valence offsets were within 0.38 eV, but 19 missed by over 1 eV, and the worst by 3.9 eV. Sorted afterwards, those with a face that is said to be made neutral by a partly filled plane, or with a warning of a field, did no better than predicting no change, and those with a gap of over 6 eV were about 1.2 eV off. The work and the dipole are unchecked. About a fifth of the library was added after this comparison: most of its magnets, ordered alloys and semimetals, every crystal of over 24 atoms, and those with Pr, Nd or a noble gas.", "properties": {"valence offset": {"bar": "missed, with a mean error in a change of 0.92 eV, against a bar of 0.35 and 1.76 for predicting no change", "least_change_taken_as_resolved": "0.95 eV"}, "conduction offset": {"bar": "missed, with a mean error in a change of 0.70 eV, against a bar of 0.35 and 1.42 for predicting no change", "least_change_taken_as_resolved": "0.95 eV"}}}, "warnings": ["Nothing tests whether the two crystals would react, or whether this interface could be grown. Other faces, endings or oxygen contents can give very different values."], "caution": "Some of these results are doubtful; see the notes after them.", "substrate": {"formula": "LaOCl", "space_group": "P4/nmm", "lattice_lengths_A": [4.099, 4.099, 6.889], "face": "(001)", "cells_in_the_ending": 1, "outer_planes_before_relaxing": "Cl, La at 1.3 Å, O₂ at 2.5 Å", "hse06_gap_eV": 5.6, "spin_orbit_coupling_included": true, "bare_ionisation_energy_eV": 8.01, "bare_electron_affinity_eV": 2.41}, "film": {"formula": "Sb2Se3", "space_group": "Pnma", "lattice_lengths_A": [11.993, 3.991, 11.636], "face": "(101)", "cells_in_the_ending": 1, "outer_planes_before_relaxing": "Se, Se at 1.4 Å, Sb at 1.8 Å, SbSe at 2.2 Å", "hse06_gap_eV": 1.34, "spin_orbit_coupling_included": true, "bare_ionisation_energy_eV": 5.93, "bare_electron_affinity_eV": 4.59}, "fit": "1 cell of Sb₂Se₃(101) on 4 of LaOCl(001), with [010] along [100], in 67.2 Å² and 132 atoms; the film is strained by +2.7% and −1.9% in the plane and −0.4% along its normal", "values": {"valence_offset_eV": 1.72, "conduction_offset_eV": -2.54, "work_of_separation_J_per_m2": 0.24, "shortest_distance_across_A": 3.25, "interface_dipole_eV": -0.36, "alignment": "straddling (type I), with the lower conduction edge in Sb₂Se₃ and the higher valence edge in Sb₂Se₃"}, "standard_errors": {}, "definitions": {"valence_offset_eV": "The film's valence edge less the substrate's.", "conduction_offset_eV": "The film's conduction edge less the substrate's.", "work_of_separation_J_per_m2": "The energy to part the interface into two relaxed slabs, with the film still strained.", "shortest_distance_across_A": "The shortest distance between an atom of the substrate and one of the film.", "interface_dipole_eV": "How far joining raises the film's levels against the substrate's, from where a common vacuum level puts them."}, "search": ["the learned potential PET-MAD, with D3's dispersion, relaxed 32 placings, and has a work of separation of 0.29 J/m² for this one", "LaOCl ends, before relaxing and in one cell of its face, in Cl, La at 1.3 Å, O₂ at 2.5 Å", "Sb₂Se₃ ends, before relaxing and in one cell of its face, in Se, Se at 1.4 Å, Sb at 1.8 Å, SbSe at 2.2 Å"], "other_endings": [], "bonding": "shortest distance across 3.25 Å (Sb–Cl, the film's atom first); contacts within 1.17 times their covalent radii and 0.7 Å of both atoms' shortest: Se–La 3.0 per nm² at 3.65–3.81 Å", "structure": {"cell_A": [[4.099, 0.0, 0.0], [0.0, 16.396, 0.0], [0.0, 0.0, 60.48]], "symbols": "Cl La O O La Cl Cl La O O La Cl Cl La O O La Cl Cl La O O La Cl Cl La O O La Cl Cl La O O La Cl Cl La O O La Cl Cl La O O La Cl Cl La O O La Cl Cl La O O La Cl Cl La O O La Cl Cl La O O La Cl Se Se Sb Se Sb Sb Se Sb Se Se Se Se Sb Se Sb Sb Se Sb Se Se Se Se Sb Se Sb Sb Se Sb Se Se Se Se Sb Se Sb Sb Se Sb Se Se Se Se Sb Se Sb Sb Se Sb Se Se Se Se Sb Se Sb Sb Se Sb Se Se", "substrate_atoms": 72, "positions_from_the_learned_potential_A": [[2.05, 0.0, 7.3], [0.0, 2.05, 8.71], [0.01, 0.0, 9.93], [2.05, 2.05, 9.92], [2.05, 0.0, 11.13], [0.0, 2.05, 12.49], [2.05, 0.0, 14.29], [0.0, 2.05, 15.62], [0.0, 0.0, 16.83], [2.05, 2.05, 16.83], [2.05, 0.0, 18.05], [0.0, 2.05, 19.38], [2.05, 0.0, 21.18], [4.09, 2.07, 22.55], [0.02, 0.01, 23.71], [2.04, 2.07, 23.76], [2.07, 0.0, 24.93], [4.05, 1.99, 26.37], [2.05, 4.1, 7.3], [0.0, 6.15, 8.71], [0.01, 4.1, 9.93], [2.05, 6.15, 9.92], [2.05, 4.1, 11.13], [0.0, 6.15, 12.49], [2.05, 4.1, 14.29], [0.0, 6.15, 15.62], [0.0, 4.1, 16.83], [2.05, 6.15, 16.83], [2.05, 4.1, 18.05], [0.0, 6.15, 19.38], [2.05, 4.1, 21.18], [4.08, 6.13, 22.54], [4.08, 4.09, 23.78], [2.02, 6.12, 23.74], [2.01, 4.12, 25.0], [3.95, 6.16, 26.3], [2.05, 8.2, 7.3], [0.0, 10.25, 8.71], [0.01, 8.2, 9.93], [2.05, 10.25, 9.92], [2.05, 8.2, 11.13], [0.0, 10.25, 12.49], [2.05, 8.2, 14.29], [0.0, 10.25, 15.62], [0.0, 8.2, 16.83], [2.05, 10.25, 16.83], [2.05, 8.2, 18.05], [0.0, 10.25, 19.38], [2.05, 8.2, 21.18], [0.01, 10.25, 22.57], [4.09, 8.17, 23.71], [2.07, 10.26, 23.74], [2.04, 8.18, 24.96], [0.04, 10.14, 26.15], [2.05, 12.3, 7.3], [0.0, 14.35, 8.71], [0.01, 12.3, 9.93], [2.05, 14.35, 9.92], [2.05, 12.3, 11.13], [0.0, 14.35, 12.49], [2.05, 12.3, 14.29], [0.0, 14.35, 15.62], [0.0, 12.3, 16.83], [2.05, 14.35, 16.83], [2.05, 12.3, 18.05], [0.0, 14.35, 19.38], [2.05, 12.3, 21.18], [0.02, 14.33, 22.55], [0.03, 12.32, 23.79], [2.08, 14.34, 23.75], [2.09, 12.3, 25.01], [0.13, 14.55, 26.36], [1.3, 5.69, 53.18], [3.35, 8.8, 51.97], [3.35, 6.19, 51.56], [3.34, 12.27, 51.58], [1.29, 13.92, 51.11], [1.29, 9.54, 50.18], [3.34, 16.3, 50.14], [1.28, 2.0, 49.54], [1.3, 7.17, 49.18], [3.34, 3.76, 48.81], [1.29, 13.5, 48.53], [3.35, 10.16, 48.0], [3.33, 15.31, 47.77], [1.29, 1.01, 47.15], [3.34, 7.7, 47.14], [3.34, 3.27, 46.17], [1.29, 5.02, 46.02], [1.29, 11.0, 45.69], [1.29, 8.35, 45.32], [1.29, 14.14, 45.07], [3.34, 11.08, 43.93], [3.34, 0.46, 43.68], [3.34, 14.2, 43.31], [3.34, 3.79, 42.99], [1.29, 5.54, 42.84], [1.29, 1.1, 41.86], [3.34, 7.8, 41.85], [1.29, 9.91, 41.25], [1.29, 15.08, 40.96], [3.34, 11.69, 40.49], [1.3, 5.07, 40.2], [3.34, 1.68, 39.73], [3.34, 6.85, 39.44], [1.29, 8.96, 38.83], [3.34, 15.65, 38.83], [3.34, 11.22, 37.85], [1.29, 12.97, 37.7], [1.29, 2.56, 37.37], [1.29, 16.3, 37.01], [1.29, 5.69, 36.75], [3.34, 2.63, 35.61], [3.34, 8.41, 35.36], [3.34, 5.76, 34.99], [3.34, 11.74, 34.67], [1.29, 13.49, 34.52], [1.29, 9.05, 33.55], [3.47, 15.89, 33.42], [1.43, 1.54, 32.81], [1.3, 6.66, 32.52], [3.51, 3.39, 32.05], [1.4, 13.14, 31.85], [3.25, 9.65, 31.55], [3.46, 14.88, 31.02], [1.45, 0.55, 30.41], [3.07, 7.34, 30.36], [3.6, 2.87, 29.47], [1.59, 4.51, 28.86], [1.2, 10.91, 29.68], [1.32, 8.37, 28.62], [3.09, 12.24, 28.48]], "relaxed_positions_A": [[2.05, 0.0, 7.3], [0.0, 2.05, 8.71], [0.01, 0.0, 9.93], [2.05, 2.05, 9.92], [2.05, 0.0, 11.13], [0.0, 2.05, 12.49], [2.05, 0.0, 14.29], [0.0, 2.05, 15.62], [0.0, 0.0, 16.83], [2.05, 2.05, 16.83], [2.05, 0.0, 18.05], [0.0, 2.05, 19.38], [2.05, 0.0, 21.18], [4.1, 2.07, 22.51], [0.02, 0.01, 23.7], [2.04, 2.07, 23.74], [2.07, 0.0, 24.91], [4.06, 2.02, 26.36], [2.05, 4.1, 7.3], [0.0, 6.15, 8.71], [0.01, 4.1, 9.93], [2.05, 6.15, 9.92], [2.05, 4.1, 11.13], [0.0, 6.15, 12.49], [2.05, 4.1, 14.29], [0.0, 6.15, 15.62], [0.0, 4.1, 16.83], [2.05, 6.15, 16.83], [2.05, 4.1, 18.05], [0.0, 6.15, 19.38], [2.05, 4.1, 21.18], [4.08, 6.14, 22.51], [4.08, 4.1, 23.75], [2.02, 6.13, 23.72], [2.02, 4.12, 24.96], [3.95, 6.15, 26.3], [2.05, 8.2, 7.3], [0.0, 10.25, 8.71], [0.01, 8.2, 9.93], [2.05, 10.25, 9.92], [2.05, 8.2, 11.13], [0.0, 10.25, 12.49], [2.05, 8.2, 14.29], [0.0, 10.25, 15.62], [0.0, 8.2, 16.83], [2.05, 10.25, 16.83], [2.05, 8.2, 18.05], [0.0, 10.25, 19.38], [2.05, 8.2, 21.18], [0.01, 10.25, 22.53], [4.09, 8.18, 23.69], [2.06, 10.26, 23.72], [2.04, 8.19, 24.93], [0.04, 10.15, 26.17], [2.05, 12.3, 7.3], [0.0, 14.35, 8.71], [0.01, 12.3, 9.93], [2.05, 14.35, 9.92], [2.05, 12.3, 11.13], [0.0, 14.35, 12.49], [2.05, 12.3, 14.29], [0.0, 14.35, 15.62], [0.0, 12.3, 16.83], [2.05, 14.35, 16.83], [2.05, 12.3, 18.05], [0.0, 14.35, 19.38], [2.05, 12.3, 21.18], [0.03, 14.34, 22.52], [0.03, 12.32, 23.77], [2.08, 14.34, 23.73], [2.09, 12.3, 24.97], [0.14, 14.54, 26.35], [1.3, 5.68, 53.2], [3.35, 8.8, 51.99], [3.35, 6.18, 51.57], [3.34, 12.26, 51.6], [1.29, 13.91, 51.13], [1.3, 9.53, 50.2], [3.34, 16.29, 50.16], [1.29, 1.99, 49.56], [1.3, 7.16, 49.2], [3.34, 3.75, 48.83], [1.3, 13.49, 48.55], [3.35, 10.15, 48.02], [3.33, 15.31, 47.78], [1.29, 1.0, 47.17], [3.34, 7.7, 47.16], [3.35, 3.27, 46.18], [1.29, 5.01, 46.03], [1.3, 10.99, 45.71], [1.3, 8.34, 45.34], [1.3, 14.13, 45.09], [3.34, 11.07, 43.95], [3.34, 0.45, 43.69], [3.34, 14.19, 43.33], [3.35, 3.78, 43.0], [1.3, 5.53, 42.85], [1.29, 1.1, 41.88], [3.35, 7.79, 41.87], [1.3, 9.9, 41.27], [1.3, 15.07, 40.97], [3.34, 11.68, 40.5], [1.3, 5.07, 40.22], [3.34, 1.68, 39.74], [3.34, 6.84, 39.45], [1.29, 8.95, 38.85], [3.34, 15.65, 38.84], [3.35, 11.22, 37.87], [1.29, 12.96, 37.72], [1.3, 2.55, 37.39], [1.3, 16.29, 37.03], [1.3, 5.68, 36.77], [3.34, 2.63, 35.63], [3.34, 8.4, 35.38], [3.34, 5.75, 35.01], [3.35, 11.73, 34.69], [1.3, 13.48, 34.54], [1.29, 9.05, 33.56], [3.45, 15.83, 33.44], [1.42, 1.49, 32.81], [1.29, 6.66, 32.55], [3.49, 3.34, 32.06], [1.38, 13.06, 31.9], [3.23, 9.68, 31.57], [3.42, 14.8, 31.04], [1.42, 0.47, 30.42], [3.13, 7.36, 30.37], [3.58, 2.87, 29.46], [1.55, 4.53, 28.91], [1.18, 10.93, 29.64], [1.32, 8.34, 28.66], [3.05, 12.3, 28.49]], "largest_force_eV_per_A": 0.062}, "notes_on_the_results": {"warnings": ["The interface has rearranged, moving an atom of Se in Sb₂Se₃ by 2.1 Å. The work includes that, and another search could end elsewhere."]}, "run_times": ["structure search with the learned potential PET-MAD and D3 (132 atoms): 208 s on 16 vCPUs (AMD EPYC).", "r²SCAN+rVV10 potentials and edges of a bulk crystal in our DFT code, 2 runs (6 to 20 atoms): 6 to 27 s each on 16 vCPUs (AMD EPYC).", "HSE06 band edges of a bulk crystal in our DFT code, 2 runs (6 to 20 atoms): 8 to 43 s each on 16 vCPUs (AMD EPYC).", "r²SCAN+rVV10 relaxation of a slab in our DFT code, 3 runs (60 to 132 atoms): 79 to 1,426 s each on 16 vCPUs (AMD EPYC, Intel Xeon).", "r²SCAN+rVV10 single point of a slab in our DFT code, 3 runs (60 to 132 atoms): 48 to 247 s each on 16 vCPUs (AMD EPYC)."]}